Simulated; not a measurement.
{"what": "One H atom of 25 eV hits a rearranged form of amorphous Si₃N₄ with F and NH, along the normal, as an ion from a plasma would", "aimed_at": "point 1 of an evenly scattered sequence", "series": "Other records change one of the energy, the projectile, the angle, the aim and the surface.", "method": "Born–Oppenheimer dynamics on r²SCAN forces from plane-wave PAW DFT in VASP, at a cutoff of 400 eV, with the PAW files Si_GW, N_GW_new, H_GW and F_GW_new, the Γ point, Gaussian smearing of 0.08 eV and no dipole correction. Our script moved the atoms by velocity Verlet, with a varying time step. The slab was relaxed in r²SCAN, to forces of 0.02 eV/Å, and starts at rest, with no thermal or zero-point motion. The H arrives as a neutral atom with 25 eV far from the surface, and stands for an ion that has been neutralised on its way in. It starts spin-polarised, and the total spin is free to change. The atoms at the slab's back are on weak springs, with friction and a mass of at least 16 daltons, so that they take up the shock as a deep solid would. Atoms over 6.1 Å to the side of the first contact have a weaker friction, which takes up what would have spread sideways, unless the projectile has touched them or they're off their sites. Spin-polarised states are tried as atoms come loose. They're also tried every 70 steps while a bond is broken. From 52 fs on, up to 32 more trials come every four steps while a recoil of B, C, N, O, S, Se, Mo or W that has been torn from its bonds has no moment, or has come back with a high spin (when a lower one is tried), and up to 20 of them every ten steps while a bond is broken and there's no spin. A torn recoil counts as loose. If a trial's state is lower, and the atom or group that gains the moment is loose, that gets the difference back as motion, having been pulled back by too high a state. Otherwise the difference is lost. Whatever comes clear of the slab is taken out of the cell, and its energy is corrected for the rest of its way by calculating it and the slab apart. The run ends 60 fs after the last atom had 1 eV or was on its way out, or at a limit of time or steps. It goes on for up to 510 fs after the hardest collision while a halogen, or a projectile heavier than He, is driven in and most of the energy is potential, since it may then rebound. If a bond has changed, an atom other than H is over 2 Å from its place, or the slab has gained or lost an atom, it's then relaxed with its back held, which is a sudden quench. Any fall to another spin state that VASP made by itself, between trials, counts in the total's error.", "surface": "The slab was cut from a glass that learned NEP potentials quenched from the melt, and that r²SCAN+rVV10 relaxed to zero stress. Its lower part is held, and the cut bonds there are capped with H. The learned PET-MAD-S 1.6 annealed both the glass and the slab's top, and r²SCAN+rVV10 then chose among several forms. This is one patch of 1.2 nm² of one glass, whose sites differ from each other and from other patches'. Its top has tetrahedra that share an edge, which may be unusually reactive. All that, and any count in its name, describes the surface as it was first made. A further search with nothing added, on learned potentials and then in DFT, found a rearranged form, which is the start here. Its energy against the first, in eV a cell, is -0.44 in r²SCAN+rVV10, -0.82 in RPBE and -0.46 in rev-vdW-DF2. Back bonds broken: 2 Si–N. New ones: 2 Si–N. Pairs of tetrahedra that share an edge, which may be unusually reactive: 6, against 5 at first. A real surface needn't have this form. For this impact it was repeated sideways, to 2 times the area. The cell is Si₆₂N₈₂F₁₀H₃₆, over 233 Å², and 8.8 Å thick. Here only 54 atoms count as its back, and the rest are free.", "known_errors": "This is one trajectory, and no yield or mean. The first collision changes smoothly with the aim and the energy, but what leaves and what damage stays can change wholly with a shift of a few tenths of an Å, as a real surface's vibrations would bring. The surface is undamaged, where one under a plasma is soon disordered. The electrons stay in their ground state, so an ion's neutralisation energy and any heating of the electrons are left out. Along the part of its path that lies no more than 1 Å outside the slab, Lindhard and Scharff's formula puts the projectile's loss to them at 9.2 eV (37% of its energy), which is only a rough guide for so slow an atom, and ignores the slab's gap, which should lessen it. The usual cells' sizes and frictions were tested with the learned potential NEP89 and a ZBL repulsion, on 780 impacts of Ar at 25 to 75 eV on 13 surfaces, against cells of about 800 to 1,500 atoms, which for the amorphous ones were wider but no deeper. The projectile's fate was the same in 97%, and the energy that it kept differed by a mean 0.4% of the impact's. Where either cell lost an atom off its top, both lost as many in about 70%. The counts of broken bonds differed by 28% of their mean. This sort of impact hasn't been checked against measurements.", "doubts": ["Some of these results are doubtful; see the notes after them."], "depths": "Depths count down from the host's top, which is the highest atom of its own elements in the slab at rest, outside any loose molecule, and are negative above that. Bonds are judged by distance.", "first_atoms_near_the_line_of_flight_in_r²SCAN": [{"atom": "H", "depth_Å": -0.65, "off_the_line_by_Å": 1.77, "bonded_to": "1 N", "its_shortest_bond_Å": 1.01, "Bader_charge_e": 0.51}, {"atom": "N", "depth_Å": 0.0, "off_the_line_by_Å": 1.3, "bonded_to": "2 Si and 1 H", "its_shortest_bond_Å": 1.01, "Bader_charge_e": -2.01}, {"atom": "Si", "depth_Å": 1.37, "off_the_line_by_Å": 0.42, "bonded_to": "4 N", "its_shortest_bond_Å": 1.68, "Bader_charge_e": 3.08}, {"atom": "N", "depth_Å": 0.98, "off_the_line_by_Å": 1.44, "bonded_to": "2 Si and 1 H", "its_shortest_bond_Å": 1.02, "Bader_charge_e": -2.07}], "outcome_in_r²SCAN": "The H hasn't left by the end, when it's 4.4 Å beneath the host's top, with 17.7 eV of kinetic energy. Nothing leaves within 59 fs. An atom was still fast at the end, so the slab wasn't relaxed.", "the_trajectory_in_r²SCAN": {"fs": 59, "steps": 400, "the_projectile's_greatest_depth_Å": 5.07, "its_closest_approaches_Å": {"F": 1.38, "H": 1.01, "N": 0.66, "Si": 0.82}, "where_the_energy_is_at_the_end_eV": {"the_motion_of_all_that_left": 0.0, "the_motion_of_all_that_stayed": 20.86, "potential_energy": 3.27, "taken_up_by_friction": 0.31, "lost_by_the_total's_error": 0.55}, "some_steps": {"columns": ["fs", "the projectile's depth, Å", "its kinetic energy, eV", "its nearest atom, Å", "the slab's kinetic energy, eV", "the potential energy, eV"], "rows": [[0.1, -2.86, 25.02, "H 2.83", 0.0, -0.02], [1.0, -2.23, 25.01, "H 2.37", 0.0, -0.02], [2.0, -1.6, 24.94, "H 2.01", 0.0, 0.06], [2.9, -0.97, 24.52, "N 1.62", 0.0, 0.47], [3.8, -0.34, 23.45, "N 1.36", 0.0, 1.53], [4.8, 0.29, 20.42, "Si 1.18", 0.02, 4.51], [5.7, 0.79, 9.16, "Si 0.82", 0.34, 15.58], [6.2, 0.9, 11.36, "Si 0.86", 0.76, 12.86], [18.0, 2.05, 23.0, "N 1.90", 0.68, 1.18], [31.0, 2.65, 21.72, "N 1.75", 0.99, 1.96], [44.4, 2.98, 20.12, "N 1.70", 1.8, 2.6], [58.4, 4.43, 17.73, "N 2.08", 3.25, 3.16]]}}, "the_hardest_collision": {"about": "The step with the greatest force on the projectile, before anything had left. Its potential energy counts from the slab at rest and the projectile far away, and is a single point in each method on r²SCAN's structures.", "fs": 5.7, "depth_Å": 0.79, "nearest_atom": "Si", "distance_Å": 0.82, "r²SCAN_force_eV_per_Å": 60.8, "the_projectile's_kinetic_energy_eV": 9.16, "potential_energy_eV": {"r²SCAN": 15.58, "r²SCAN+rVV10": 15.56, "PBEsol": 15.38, "RPBE": 15.76}, "the_methods'_spread": "0.38 eV, which is 2% of the impact's energy", "potential_energy_in_tests_eV": {"r²SCAN with a cutoff of 600 eV": 15.51}}, "starting_structure": {"about": "36 atoms at and beneath the first contact, relaxed in r²SCAN. All places are in Cartesian Å, with x and y from the aim, and z from the host's top. The line of flight crosses x = y = 0 at z = 2.67.", "cell": [[-10.136, 10.854, 0.0], [-11.321, -10.854, 0.0], [0.0, 0.0, 22.8]], "r²SCAN_gap_on_these_k-points_eV": 4.48, "atoms": ["H 1.49 -0.95 0.65", "N 1.28 -0.20 0.00", "F 1.65 -3.77 -0.33", "F -3.66 -1.54 -0.37", "H -2.06 2.84 -0.58", "N 3.06 2.09 -0.68", "H -1.74 0.68 -0.75", "Si 2.14 3.57 -0.82", "N -1.41 -0.26 -0.98", "H -1.80 -3.53 -0.99", "Si 2.36 0.56 -1.05", "N -2.57 2.37 -1.32", "Si 0.22 -0.36 -1.37", "Si -2.55 -1.38 -1.52", "N -1.79 -2.87 -1.76", "N 0.68 3.47 -1.82", "N 3.39 -0.63 -1.93", "N 1.11 0.87 -2.20", "N 0.69 -1.73 -2.31", "Si -0.39 -2.98 -2.75", "N 2.69 -3.32 -2.77", "Si -2.07 2.64 -2.95", "Si 2.30 -1.60 -2.96", "N -3.25 -0.99 -3.03", "Si 0.71 2.27 -3.12", "N 3.44 1.85 -3.31", "N -0.81 1.72 -3.71", "N -3.40 2.07 -3.86", "Si -3.72 0.37 -4.04", "N -0.60 -2.65 -4.40", "N 1.35 3.30 -4.52", "N 2.69 -0.82 -4.55", "Si -1.13 1.01 -5.31", "N -2.61 0.09 -5.33", "Si -0.19 -1.79 -5.86", "N -0.08 -0.10 -6.10"]}, "notes_on_the_results": {"doubts": ["The run reached its limit of steps at 59 fs, while an atom was still fast or loose or might rebound, so more might yet have happened."]}, "run_times": ["r²SCAN relaxation in VASP, 2 runs (190 atoms): 3,212 to 3,741 s each on 32 vCPUs (AMD EPYC, Intel Xeon).", "single points of a free atom or molecule in VASP, in several spin states (r²SCAN), 2 runs (1 atoms): 30 s each on 16 vCPUs (AMD EPYC).", "a leg of a r²SCAN trajectory in VASP, 9 runs (191 atoms): 1,228 to 7,526 s each on 32 vCPUs (AMD EPYC, Intel Xeon).", "single points in VASP (r²SCAN, r²SCAN+rVV10, PBEsol, RPBE), 2 runs (190 to 191 atoms): 456 to 861 s each on 32 vCPUs (Intel Xeon).", "single points of a free atom or molecule in VASP, in several spin states (r²SCAN, r²SCAN+rVV10, PBEsol, RPBE) (1 atoms): 65 s on 16 vCPUs (AMD EPYC).", "r²SCAN single point in VASP, with Bader's charges by critic2 (190 atoms): 361 s on 32 vCPUs (AMD EPYC).", "single point in VASP (r²SCAN), 2 runs (190 to 191 atoms): 292 to 551 s each on 32 vCPUs (AMD EPYC, Intel Xeon)."]}